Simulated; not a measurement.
{"formula": "ScPd3Ga2", "space_group": "P6_3/mmc", "property": "orbital make-up of the electronic states", "method": {"name": "r²SCAN, with Löwdin's projections of the states", "program": "our DFT code", "known_error": "In our tests on 61 crystals, our DFT code and VASP agreed within 0.05 eV on a centre and 1 point on a share nine times in ten, but another choice of orbitals often changes a share by 10 to 60% of itself, and typically moves a centre by 0.1 eV, or by 0.3 for an early metal's d and 0.7 for a metal's p."}, "notes": ["Our DFT code projects the states on free atoms' orbitals, made orthogonal by Löwdin's method, and our own script averages over energy, so counts and shares are approximate.", "A shell's centre is the mean energy of the middle 80% of its filled states, over all its element's atoms, and its marks are the means around their 10% and 90% points. Its count includes its share of the bonds, so a formally empty shell has one too.", "Energies are from the Fermi level, and states are counted down to −12 eV, or −17 for Sc 3d, Ga 4s and Ga 4p. A shell may have gaps between its marks, so its centre is a mean and needn't be a level. Weight in a distant band can pull a mark far out, and the centre too.", "Densities of states are of both spins, and are converged to about 5%, except beside narrow peaks and in dips. Those at the Fermi level are averaged over about 0.1 eV, so beside a steep edge they take in its tail.", "The rest of the states lies in shells that aren't named, such as most elements' outer s, or in no orbital, as between the atoms. Most metals' empty p shells aren't projected on, so their neighbours' counts and shares take in part of that weight.", "The d shell of Sc is wide enough to take in part of the neighbours' states, so its weight in the filled states and at the Fermi level can be too high."], "caution": "The crystal's structure or ground state is in some doubt; see the notes after the results.", "structure": {"cell": {"a": 4.318, "c": 11.821}, "sites": [["Sc", "2b", 0, 0, 0.25], ["Pd", "2a", 0, 0, 0], ["Pd", "4f", "1/3", "2/3", 0.1293], ["Ga", "4f", "1/3", "2/3", 0.5909]], "relaxed_in": "r²SCAN", "starting_structure": "a guess, made by putting other elements into another crystal's structure, and relaxing or resizing it with learned potentials"}, "values": {"filled_shells": {"Sc 3d": {"electrons_per_atom": 1.6, "centre_eV": -2.55, "lower_mark_eV": -5.7, "upper_mark_eV": -0.3}, "Pd 4d": {"electrons_per_atom": 9.3, "centre_eV": -3.71, "lower_mark_eV": -5.3, "upper_mark_eV": -2.2}, "Ga 4s": {"electrons_per_atom": 1.2, "centre_eV": -6.98, "lower_mark_eV": -9.1, "upper_mark_eV": -1.9}, "Ga 4p": {"electrons_per_atom": 2.3, "centre_eV": -3.46, "lower_mark_eV": -6.6, "upper_mark_eV": -0.6}}, "states_at_the_fermi_level_per_eV_per_atom": 0.39, "mean_states_per_eV_per_atom_in_ranges_from_the_fermi_level": {"−1.5 to 0 eV": 0.39, "−0.3 to 0 eV": 0.33, "0 to 0.3 eV": 0.47, "0 to 1.5 eV": 0.51}, "shares_at_the_fermi_level_percent": {"Pd 4d": 30, "Ga 4p": 29, "Sc 3d": 27, "Ga 4s": 5, "the rest": 9}, "states_at_the_fermi_level_per_eV_per_atom_of_its_element": {"Sc 3d": 0.64, "Pd 4d": 0.24, "Ga 4s": 0.062, "Ga 4p": 0.34}}, "ground_state": {"method": "r²SCAN", "program": "our DFT code", "energy_above_hull_meV_per_atom": 0, "magnetic_order": "none"}, "notes_on_the_results": {"notes": ["Within 1.5 eV of the Fermi level the density of states, per eV and atom and averaged over about 0.1 eV, is highest (0.59) at +0.60 eV. Within 1.5 eV of the Fermi level it is lowest (0.30) at −0.30 eV.", "The remaining notes are on the crystal's structure and ground state.", "Learned potentials relaxed some other structures of this formula and put them higher, and DFT didn't calculate them, so one may still be lower."]}, "run_times": {"this_property": ["Our DFT code, r²SCAN single point with density of states (12 atoms, 300 k-points, 1,944-point k-mesh for the density of states): 22 s on 16 vCPUs (AMD EPYC)."]}}